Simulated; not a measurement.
{"reaction": "Co(tmeda)Cl2 + SiH(CH3)3 → CoH(tmeda)Cl + SiCl(CH3)3", "what": "Exchange of ligands in the gas: Cl on Co changes places with H on the Si of SiH(CH3)3.", "abbreviations": {"tmeda": "tetramethylethylenediamine, C6H16N2"}, "about": "One reaction of two uncharged molecules in the gas. The first is a precursor for atomic layer or chemical vapour deposition, a fragment of one or the product of its earlier exchanges, and the other a co-reactant, etchant, by-product or radical that it may meet. Such reactions run where doses overlap, and are only analogues of those on a surface. The reaction was listed by rule, so the same pair may react faster in another way, and its molecules may never have been made. Each is taken as a monomer, though some, such as BH3 and many of Al's, dimerise. Formulas show which atoms are joined, and no multiple bonds.", "method": {"program": "PySCF 2.15.1, in Gaussian basis sets with density fitting. Elements beyond Kr have scalar-relativistic core potentials, and lighter ones no relativity.", "search": "The learned potential OrbMol-v2 searched each molecule's shapes, conformers and spins. It sought the path from random guesses with the bonds half made, and by drawing the free molecules together, and followed each saddle down on both sides. Isomers of one complex are taken to interconvert freely.", "structures": "The lowest few forms of each molecule and the lowest path's saddles were relaxed in ωB97X-D3(BJ), in def2-TZVP with def2-SVP on C and H. So were that path's intermediates, and the reactants' complex and the deepest one where the potential binds them by over 34 kJ/mol, in one whole spin. That functional also gave the harmonic vibrations (by finite differences), the dipoles, the Mayer bond orders and the Hirshfeld charges, whose free atoms are spherical, spin-restricted Hartree–Fock ones.", "energies": "Single points on those structures in def2-TZVPD, with no counterpoise correction. ωB97M-V is the main method, and each molecule has the spin that is lowest in it. Open shells are unrestricted, and so is a singlet saddle, pair's complex or molecule with a partly filled d shell, where ωB97X-D3(BJ) finds that lower. Those states were tested for stability only in that functional, from which the others start. The d⁰ molecules of Cr, Ru and Os were tested too, unless a doubt says otherwise, but are taken as open shells only where all four functionals prefer that by 8 kJ/mol or more, since exact exchange favours it. Other singlet molecules are restricted and untested. r²SCAN has no exact exchange, and usually puts barriers too low. Spin–orbit coupling is left out, but for the levels of free O, OH and halogen atoms, which are from separate first-order PBE0 runs in our DFT code.", "thermal_terms": "Ideal gases at 1 bar, of rigid rotors with unscaled harmonic vibrations, each in one conformer. The entropy of modes under about 100 cm⁻¹ is damped by Grimme's formula. All the methods share these terms.", "rates": "Transition-state theory from the free reactants over each saddle, with Eckart's tunnelling. That is in series with their meeting, as hard spheres 5 Å across, and with the products' parting, by detailed balance with such a meeting (or for a single product, with its falling apart at kT/h). They're forward rates, in the limit of high pressure, with any complex in a steady state. An error of 10 kJ/mol changes one eightfold at 300 °C. The shared entropies' error can be tenfold too, and isn't in the spread."}, "known_errors": ["Against measurements on small molecules, ωB97M-V missed three of our five marks. Its reaction enthalpies are off by 7 kJ/mol on average (8%) in 27 cases with no transition metal, which passed, and by 20 (24%) in 14 with one, which missed. Its 16 rates of abstraction are off threefold on average, which passed. Its 12 other rates are off twentyfold, and their changes between like cases by 106%, which missed. The worst are its only two of transition metals: Ti(NMe2)4 with NH3 is ten million times too slow, for no known reason, and Fe(CO)4 with H2, which changes spin, 20,000 times too fast. Its 20 activation energies are off by 7 kJ/mol (42%), which missed. In that order CCSD(T), which lacks that Ti case, is off by 6%, 16%, elevenfold, eightfold and 21%. Four more cases have no calculated rate. Nearly all the rates are of silanes and germanes, and none is of Mo, W, Ru, Rh or Ir, nor of an exchange between centres, a silylation, an addition to an oxo or a transfer of O.", "In 47 random cases with a rate, most of them small, a separate search from other random starts gave one over ten times higher in 1 (2%), by 300,000 times, and over ten times lower in 2.", "DFT refines only the potential's lowest saddle for a stage, unless that fails. "], "molecules": {"Co(tmeda)Cl2": {"spin": "quartet", "reacting_bonds": ["Co–Cl 2.21 Å, order 0.85"], "charges_e": ["Co +0.26"], "dipole_D": 8.75, "symmetry_number": 2}, "SiH(CH3)3": {"spin": "singlet", "reacting_bonds": ["Si–H 1.49 Å, order 0.94"], "charges_e": ["Si +0.36"], "dipole_D": 0.64, "symmetry_number": 3}, "CoH(tmeda)Cl": {"spin": "quartet", "reacting_bonds": ["Co–H 1.60 Å, order 0.95"], "charges_e": ["Co +0.17"], "dipole_D": 8.13, "symmetry_number": 1}, "SiCl(CH3)3": {"spin": "singlet", "reacting_bonds": ["Si–Cl 2.08 Å, order 1.09"], "charges_e": ["Si +0.39"], "dipole_D": 2.32, "symmetry_number": 3}}, "reaction_enthalpy_at_298_K_kJ_mol": {"ωB97M-V": 64.9, "PW6B95-D3(BJ)": 71.2, "PBE0-D3(BJ)": 67.6, "r²SCAN-D4": 63.6, "range": "7.6 kJ/mol, 11% of their mean size", "signs": "agree"}, "of_which_zero_point_kJ_mol": -5.9, "reaction_entropy_at_298_K_J_mol_K": 9.8, "ωB97M-V_reaction_free_energy_at_1_bar_kJ_mol": {"100 °C": 60.9, "200 °C": 59.3, "300 °C": 57.6, "400 °C": 55.7}, "paths": [{"whole_spin": "quartet", "tries": 160, "path": "The lowest found. A lower one may exist.", "stages": [{"saddle_between": "the reactants' complex and the products' complex, by descents on the potential, whose saddle is like this one", "imaginary_mode_cm-1": "76i", "enthalpy_over_the_free_reactants_at_298_K_kJ_mol": {"ωB97M-V": 97.3, "PW6B95-D3(BJ)": 93.0, "PBE0-D3(BJ)": 93.5, "r²SCAN-D4": 92.6, "range": "4.7 kJ/mol, 5% of their mean size", "signs": "agree"}, "of_which_zero_point_kJ_mol": 2.9, "entropy_at_298_K_J_mol_K": -185.8, "parting": ["Co–Cl 2.40 Å, order 0.45", "Si–H 1.71 Å, order 0.47"], "forming": ["Co–H 1.69 Å, order 0.45", "Si–Cl 2.35 Å, order 0.64"], "other_bonds_between_the_two": ["Co–Si 2.92 Å, order 0.19"], "charge_on_the_first_reactants_atoms_e": 0.1, "spin_on_them": 2.9, "structure_Å": "Co 0.00 0.00 0.00; C 2.03 1.97 1.05; H 1.88 1.49 2.03; H 2.76 1.37 0.49; H 2.42 2.99 1.19; N 0.74 1.99 0.33; C -0.28 2.66 1.15; H 0.05 3.68 1.43; H -0.45 2.08 2.06; H -1.23 2.71 0.60; C 0.90 2.67 -0.98; H 0.73 3.76 -0.87; H 1.94 2.54 -1.31; C -0.05 2.09 -2.01; H 0.09 2.61 -2.98; H -1.10 2.25 -1.70; N 0.14 0.64 -2.15; C 1.45 0.31 -2.71; H 1.60 0.79 -3.70; H 1.51 -0.78 -2.84; H 2.26 0.60 -2.04; C -0.91 0.06 -2.99; H -0.81 -1.03 -2.99; H -0.83 0.43 -4.03; H -1.90 0.31 -2.58; Cl 0.59 -0.98 2.11; Cl -2.25 0.11 0.01; C 1.64 -3.72 1.94; H 2.05 -4.66 1.53; H 0.67 -3.94 2.41; H 2.33 -3.36 2.73; Si 1.48 -2.47 0.53; H 1.26 -1.05 -0.40; C 3.26 -2.31 -0.05; H 3.75 -1.51 0.52; H 3.83 -3.24 0.12; H 3.32 -2.04 -1.12; C 0.23 -3.29 -0.62; H 0.24 -4.39 -0.51; H 0.43 -3.03 -1.67; H -0.78 -2.94 -0.37"}], "lowest_complexes_found": [{"what": "the products' complex", "enthalpy_over_the_free_reactants_at_298_K_kJ_mol": {"ωB97M-V": 37.9, "PW6B95-D3(BJ)": 44.4, "PBE0-D3(BJ)": 39.8, "r²SCAN-D4": 39.8, "range": "6.5 kJ/mol, 16% of their mean size", "signs": "agree"}, "entropy_at_298_K_J_mol_K": -157.9, "parting": ["Co–Cl 4.75 Å, order 0.00", "Si–H 3.75 Å, order 0.00"], "forming": ["Co–H 1.61 Å, order 0.90", "Si–Cl 2.10 Å, order 0.98"], "charge_on_the_first_reactants_atoms_e": 0.03, "spin_on_them": 2.92}]}], "rates": {"°C": [100, 200, 300, 400], "log10_rate_constant_cm3_per_molecule_and_s": {"ωB97M-V": [-29.9, -26.9, -25.0, -23.6], "PW6B95-D3(BJ)": [-29.2, -26.4, -24.6, -23.2], "PBE0-D3(BJ)": [-29.3, -26.5, -24.6, -23.3], "r²SCAN-D4": [-29.2, -26.4, -24.5, -23.2], "range": [0.7, 0.5, 0.5, 0.4]}, "ωB97M-V_log10_chance_per_collision": [-20.3, -17.4, -15.5, -14.2], "ωB97M-V_limited_at_300_°C_by": "a saddle", "ωB97M-V_tunnelling_factor_at_the_highest_saddle": [1.0, 1.0, 1.0, 1.0]}, "run_times": ["search over shapes, conformers and spins, with the learned potential OrbMol-v2, 2 runs (27 atoms): 89 to 162 s each on 16 vCPUs (AMD EPYC).", "ωB97X-D3(BJ) relaxations and vibrations, and single points in four functionals, in PySCF, 2 runs (27 atoms): 6,129 to 9,839 s each on 16 vCPUs (AMD EPYC, Intel Xeon).", "search over shapes, conformers and spins, with the learned potential OrbMol-v2, 2 runs (14 atoms): 17 to 29 s each on 4 vCPUs (AMD EPYC, Intel Xeon).", "ωB97X-D3(BJ) relaxations and vibrations, and single points in four functionals, in PySCF (14 atoms): 213 s on 4 vCPUs (AMD EPYC).", "ωB97X-D3(BJ) relaxations and vibrations, and single points in four functionals, in PySCF (14 atoms): 279 s on 8 vCPUs (Intel Xeon).", "search for a reaction's path, with the learned potential OrbMol-v2, 2 runs (41 atoms): 1,554 to 3,134 s each on 16 vCPUs (AMD EPYC, Intel Xeon).", "ωB97X-D3(BJ) saddle search and vibrations, and single points in four functionals, in PySCF (41 atoms): 14,352 s on 32 vCPUs (AMD EPYC).", "ωB97X-D3(BJ) relaxation of a complex, its vibrations, and single points in four functionals, in PySCF (41 atoms): 19,723 s on 32 vCPUs (AMD EPYC)."]}